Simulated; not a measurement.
{"formula": "InAsS3", "space_group": "Pnma", "property": "Bader charges", "method": {"name": "r²SCAN+rVV10, with Bader's analysis of the density", "program": "our DFT code", "known_error": "In our tests on over 100 crystals, our DFT code's and VASP's mean charges of an element differed by 0.01 e in the median, and by about 0.3 e at most, in perchlorates, where our DFT code's match a calculation with all the electrons."}, "notes": ["Sites are numbered by element in the order of the structure's list, and are given only where an element's atoms differ by 0.05 e or more.", "A Bader charge is not an oxidation state: in a salt it's usually smaller, and in an alloy it also counts how the atoms share the space.", "Our own script averages the atoms' charges, and gives any maximum of the density on a bond between two like atoms of a non-metal or metalloid to those atoms.", "The remaining notes are on the crystal's structure and ground state.", "The gap in r²SCAN+rVV10 is typically 20 to 30% too narrow, by our tests."], "caution": "The crystal's structure or ground state is in some doubt; see the notes after the results.", "values": {"mean_charges_e": {"In": 1.42, "As": 0.9, "S": -0.78}, "charges_of_unlike_sites_e": {"S1": -0.93, "S2": -0.79, "S3": -0.61}, "mean_basin_volumes_Å3": {"In": 14.8, "As": 20.0, "S": 26.9}}, "structure": {"cell": {"a": 9.501, "b": 3.68, "c": 13.216}, "sites": [["In", "4c", 0.1467, 0.25, 0.0414], ["As", "4c", 0.0479, 0.25, 0.634], ["S", "4c", 0.0011, 0.25, 0.8794], ["S", "4c", 0.1583, 0.25, 0.4807], ["S", "4c", 0.3162, 0.25, 0.2001]], "relaxed_in": "r²SCAN+rVV10", "starting_structure": "a guess, made by putting other elements into another crystal's structure, and relaxing or resizing it with learned potentials"}, "ground_state": {"method": "r²SCAN+rVV10", "program": "our DFT code", "energy_above_hull_meV_per_atom": 43, "magnetic_order": "none"}, "notes_on_the_results": {"notes": ["The remaining notes are on the crystal's structure and ground state.", "Learned potentials relaxed some other structures of this formula and put them higher, and DFT didn't calculate them, so one may still be lower."]}, "run_times": {"this_property": ["Our DFT code, r²SCAN+rVV10 single point with Bader charges (20 atoms, 84 k-points): 14 s on 16 vCPUs (AMD EPYC)."]}}